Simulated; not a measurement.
{"capacitor": "A film of polar (Pca2₁) Hf₀.₅Zr₀.₅O₂ (001), 8 cation planes thick, at the polar bulk's lattice, between SrO-ended SrVO₃(001) electrodes", "model": "It's a periodic stack at 0 K, which starts as one domain with abrupt, coherent interfaces, though the search may move their outermost anions. One slab of the electrode joins the film's top to the next image's bottom, which shorts the capacitor. The cell's area is 26.4 Å², each plane has 2 of the film's cations, and the electrodes are strained onto it. The alloy is one ordered arrangement, with the same composition in every layer, so its gap can differ from a random alloy's. Unless a change is named, the film starts stoichiometric, with each face ending in half of a plane of O, one for each outermost cation. Polarisation is counted from the cubic fluorite's, with every O kept between its two planes of cations.", "method": "Plane-wave PAW DFT in VASP 6.6.1 at 520 eV, with 6 irreducible k-points, Gaussian smearing of 0.15 eV and no spin. For each face the learned potential PET-MAD proposed structures, from a basin-hopping search of the registry and the outermost atoms' places, at one orientation of the electrode. The whole stack's atoms and its third cell vector were then relaxed in r²SCAN+rVV10, with PET-MAD proposing the steps. Every other method is a single point on that structure. A barrier is the distance from the Fermi level to the film's band edge, extrapolated to its outermost cations along the straight line of the electrostatic potential at its middle's atoms, whose slope is the field. In a polar (001) fluorite that line is fitted with a tail from each face, which falls to 31% a plane, so its field is the one that the middle would have without the faces' distortions. r²SCAN+rVV10's edges are those of a crystal that repeats the film's middle, on a Γ-centred mesh and without spin–orbit coupling. Each other method's edges are those, moved by its difference from r²SCAN+rVV10 in the bulk. r²SCAN+rVV10, PBEsol, LDA and RPBE, whose gaps are too small, are each self-consistent in the whole stack. The values with HSE06's edges keep r²SCAN+rVV10's potential and Fermi level in the stack. Here HSE06 is also self-consistent in the whole stack, electrode included, on a coarser mesh of 2 irreducible k-points. Its difference from r²SCAN+rVV10 on that mesh is added to r²SCAN+rVV10's values on the usual one. A hybrid isn't reliable in metals, so neither HSE06 value is a reference for the other. As a second code, Quantum ESPRESSO 7.5 repeats PBEsol on the same structure and k-points, with PseudoDojo's norm-conserving pseudopotentials at 84 Ry.", "known_errors": "These ideal interfaces miss our marks against measured ones, which are rough, oxidised and full of defects. Our 52 barriers with HSE06's edges are a mean of 0.6 eV (28%) off, counting three that we couldn't calculate as wholly wrong, and their changes between electrodes 0.47 eV (94%), with 71% of signs right. In GaN the Fermi level always came out too near the valence band, by up to 1.2 eV. In our own tests, HSE06 in the whole stack differed from its edges alone by a mean of 0.15 eV, and by up to 0.7 (25%). An electrode twice as thick moved two stacks' barriers by up to 0.07 eV (3%), and Quantum ESPRESSO matched VASP's PBEsol barriers to a mean of 0.01 eV (under 1%). Faces of nearly the same energy can have very different barriers, and the search can miss a lower one. Between HfO₂, Hf₀.₅Zr₀.₅O₂ and ZrO₂ on one electrode, beyond the usual shift between those films, 30% of the barriers differed by over 0.25 eV (14% of their mean), and the worst by 2.5 eV, which can reverse the change on switching. So such a difference may come from the face that was found, and not from the film or electrode.", "numerical_checks": "The relaxation took 5 DFT points, and left a largest force of 0.026 eV/Å. With the faces' tails fitted, r²SCAN+rVV10's voltage across the film, as the top's barrier less the bottom's, is 0.73 V, where a plain line gives 0.35. A single point with spin ended with moments of up to 1.21 µB, on V, and an energy 0.737 eV a cell lower. A finer k-mesh moves PBEsol's barriers by up to 0.025 eV (0.6% of its gap), and the voltage across the film from 0.730 to 0.753 V (by 3%). Spin moves r²SCAN+rVV10's barriers by up to 0.295 eV (6.4% of its gap), and the voltage across the film from 0.732 to 0.761 V (by 4%).", "doubts": ["The electrode is strained by up to 6.8%."], "the_film's_bulk": {"lattice": "stress-free", "atoms_in_its_cell": 12, "that_cell's_r²SCAN+rVV10_edges_A": [5.245, 5.035, 5.057], "angles_deg": [90.0, 90.0, 90.0], "gaps_eV": {"r²SCAN+rVV10": 4.59, "PBEsol": 4.03, "LDA": 3.97, "RPBE": 4.14, "TASK": 5.33, "HSE06": 5.75}, "the_polar_phase's_r²SCAN+rVV10_polarisation_across_the_film_uC_per_cm2": 54.7, "its_PBEsol_optical_permittivity": 5.22}, "the_electrodes": {"crystal": "cubic perovskite SrVO₃", "face": "SrO-ended SrVO₃(001)", "r²SCAN+rVV10_bulk_a_b_c_A": [3.82, 3.82, 3.82], "principal_strains_to_fit_the_film_percent": [-2.9, -6.8], "atomic_planes": 7, "atoms_in_its_first_plane": {"O": 2, "Sr": 2}}, "outcome_polarised_upwards": "It stays polar, with 113% of the bulk's polarisation across its middle.", "barriers_at_the_bottom_and_top_eV": {"HSE06's edges on r²SCAN+rVV10's line-up": {"for_electrons": [1.96, 2.69], "for_holes": [3.81, 3.08]}, "r²SCAN+rVV10": {"for_electrons": [1.54, 2.27], "for_holes": [3.08, 2.34]}, "PBEsol": {"for_electrons": [1.31, 2.04], "for_holes": [2.74, 2.01]}, "LDA": {"for_electrons": [1.3, 2.02], "for_holes": [2.7, 1.98]}, "RPBE": {"for_electrons": [1.36, 2.11], "for_holes": [2.8, 2.05]}, "HSE06 in the whole stack": {"for_electrons": [1.75, 2.67], "for_holes": [4.02, 3.11]}, "PBEsol in Quantum ESPRESSO": {"for_electrons": [1.29, 2.02], "for_holes": [2.76, 2.03]}}, "upward_field_in_the_film_MV_per_cm": {"r²SCAN+rVV10": 4.2, "PBEsol": 4.2, "LDA": 4.1, "RPBE": 4.3, "HSE06 in the whole stack": 5.3, "PBEsol in Quantum ESPRESSO": 4.2}, "barriers_on_the_coarser_mesh_eV": {"r²SCAN+rVV10": {"for_electrons": [1.59, 2.43], "for_holes": [3.02, 2.19]}, "HSE06": {"for_electrons": [1.81, 2.82], "for_holes": [3.97, 2.95]}}, "notes_on_the_results": {"doubts": ["In this stack, spin moves r²SCAN+rVV10's barriers by up to 0.295 eV (6.4% of its gap), and the voltage across the film from 0.732 to 0.761 V (by 4%)."]}, "run_times": ["search for an interface's structure with the learned potential PET-MAD, 2 runs (58 atoms): 428 to 542 s each on 32 vCPUs (AMD EPYC).", "first relaxation of a capacitor with the learned potential PET-MAD (82 atoms): 23 s on 8 vCPUs (AMD EPYC).", "PBEsol single points of a capacitor, and of a crystal that repeats its film's middle, in Quantum ESPRESSO (82 atoms): 1,294 s on 32 vCPUs (AMD EPYC)."]}